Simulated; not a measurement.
{"reaction": "NbF5 + HCOOH → Nb(HCOO)F4 + HF", "what": "Protolysis in the gas: the HCOO of HCOOH takes the place of F on Nb, and that leaves with its H.", "abbreviations": {"HCOO": "formate"}, "about": "One reaction of two uncharged molecules in the gas. The first is a precursor for atomic layer or chemical vapour deposition, a fragment of one or the product of its earlier exchanges, and the other a co-reactant, etchant, by-product or radical that it may meet. Such reactions run where doses overlap, and are only analogues of those on a surface. The reaction was listed by rule, so the same pair may react faster in another way, and its molecules may never have been made. Each is taken as a monomer, though some, such as BH3 and many of Al's, dimerise. Formulas show which atoms are joined, and no multiple bonds.", "method": {"program": "PySCF 2.15.1, in Gaussian basis sets with density fitting. Elements beyond Kr have scalar-relativistic core potentials, and lighter ones no relativity.", "search": "The learned potential OrbMol-v2 searched each molecule's shapes, conformers and spins. It sought the path from random guesses with the bonds half made, and by drawing the free molecules together, and followed each saddle down on both sides. Isomers of one complex are taken to interconvert freely.", "structures": "The lowest few forms of each molecule and the lowest path's saddles were relaxed in ωB97X-D3(BJ), in def2-TZVP with def2-SVP on C and H. So were that path's intermediates, and the reactants' complex and the deepest one where the potential binds them by over 34 kJ/mol, in one whole spin. That functional also gave the harmonic vibrations (by finite differences), the dipoles, the Mayer bond orders and the Hirshfeld charges, whose free atoms are spherical, spin-restricted Hartree–Fock ones.", "energies": "Single points on those structures in def2-TZVPD, with no counterpoise correction. ωB97M-V is the main method, and each molecule has the spin that is lowest in it. Open shells are unrestricted, and so is a singlet saddle, pair's complex or molecule with a partly filled d shell, where ωB97X-D3(BJ) finds that lower. Those states were tested for stability only in that functional, from which the others start. The d⁰ molecules of Cr, Ru and Os were tested too, unless a doubt says otherwise, but are taken as open shells only where all four functionals prefer that by 8 kJ/mol or more, since exact exchange favours it. Other singlet molecules are restricted and untested. r²SCAN has no exact exchange, and usually puts barriers too low. Spin–orbit coupling is left out, but for the levels of free O, OH and halogen atoms, which are from separate first-order PBE0 runs in our DFT code.", "CCSD(T)": "On restricted Hartree–Fock orbitals with a frozen core, in def2-TZVPP, plus MP2's change on going to def2-QZVPP. It isn't extrapolated to a complete basis. Transition metals' outer s and p shells, and the d shells of Ga to Br and In to I, are correlated in these valence bases with no counterpoise correction, which overbinds their saddles and complexes (by up to 26 kJ/mol, or 39%, in a few tests in MP2).", "thermal_terms": "Ideal gases at 1 bar, of rigid rotors with unscaled harmonic vibrations, each in one conformer. The entropy of modes under about 100 cm⁻¹ is damped by Grimme's formula. All the methods share these terms.", "rates": "Transition-state theory from the free reactants over each saddle, with Eckart's tunnelling. That is in series with their meeting, as hard spheres 5 Å across, and with the products' parting, by detailed balance with such a meeting (or for a single product, with its falling apart at kT/h). They're forward rates, in the limit of high pressure, with any complex in a steady state. An error of 10 kJ/mol changes one eightfold at 300 °C. The shared entropies' error can be tenfold too, and isn't in the spread."}, "known_errors": ["Against measurements on small molecules, ωB97M-V missed three of our five marks. Its reaction enthalpies are off by 7 kJ/mol on average (8%) in 27 cases with no transition metal, which passed, and by 20 (24%) in 14 with one, which missed. Its 16 rates of abstraction are off threefold on average, which passed. Its 12 other rates are off twentyfold, and their changes between like cases by 106%, which missed. The worst are its only two of transition metals: Ti(NMe2)4 with NH3 is ten million times too slow, for no known reason, and Fe(CO)4 with H2, which changes spin, 20,000 times too fast. Its 20 activation energies are off by 7 kJ/mol (42%), which missed. In that order CCSD(T), which lacks that Ti case, is off by 6%, 16%, elevenfold, eightfold and 21%. Four more cases have no calculated rate. Nearly all the rates are of silanes and germanes, and none is of Mo, W, Ru, Rh or Ir, nor of an exchange between centres, a silylation, an addition to an oxo or a transfer of O.", "In 47 random cases with a rate, most of them small, a separate search from other random starts gave one over ten times higher in 1 (2%), by 300,000 times, and over ten times lower in 2.", "DFT refines only the potential's lowest saddle for a stage, unless that fails. "], "molecules": {"NbF5": {"spin": "singlet", "reacting_bonds": ["Nb–F 1.87 Å, order 0.93"], "charges_e": ["Nb +1.16"], "dipole_D": 0.01, "symmetry_number": 6}, "HCOOH": {"spin": "singlet", "reacting_bonds": ["H–O 0.97 Å, order 0.95"], "dipole_D": 1.52, "symmetry_number": 1}, "Nb(HCOO)F4": {"spin": "singlet", "reacting_bonds": ["Nb–O 2.15 Å, order 0.55; summed over that group's 2 donor atoms, 1.09"], "charges_e": ["Nb +1.09"], "dipole_D": 2.01, "symmetry_number": 2}, "HF": {"spin": "singlet", "reacting_bonds": ["H–F 0.93 Å, order 0.97"], "dipole_D": 1.9, "symmetry_number": 1}}, "reaction_enthalpy_at_298_K_kJ_mol": {"ωB97M-V": 8.4, "PW6B95-D3(BJ)": 10.7, "PBE0-D3(BJ)": 13.8, "r²SCAN-D4": 12.7, "CCSD(T)": -4.2, "range": "18.0 kJ/mol, 181% of their mean size", "signs": "differ"}, "of_which_zero_point_kJ_mol": -6.5, "reaction_entropy_at_298_K_J_mol_K": -25.2, "ωB97M-V_reaction_free_energy_at_1_bar_kJ_mol": {"100 °C": 17.8, "200 °C": 20.2, "300 °C": 22.3, "400 °C": 24.3}, "paths": [{"whole_spin": "singlet", "tries": 192, "path": "The lowest found. A lower one may exist.", "stages": [{"saddle_between": "the reactants' complex and the products' complex, by descents in DFT", "imaginary_mode_cm-1": "175i", "enthalpy_over_the_free_reactants_at_298_K_kJ_mol": {"ωB97M-V": -5.6, "PW6B95-D3(BJ)": -1.4, "PBE0-D3(BJ)": 2.7, "r²SCAN-D4": -7.7, "CCSD(T)": -11.1, "range": "13.8 kJ/mol, of values near zero", "signs": "differ"}, "of_which_zero_point_kJ_mol": 1.6, "entropy_at_298_K_J_mol_K": -176.2, "parting": ["Nb–F 2.33 Å, order 0.29", "H–O 1.58 Å, order 0.08"], "forming": ["Nb–O 2.13 Å, order 0.55; summed over that group's 2 donor atoms, 0.85", "H–F 0.97 Å, order 0.84"], "charge_on_the_first_reactants_atoms_e": 0.05, "structure_Å": "Nb 0.00 0.00 0.00; F -0.41 0.89 1.57; F 0.59 -1.54 -0.83; F 1.63 -0.78 1.47; F 1.45 1.04 -0.46; F -0.98 0.85 -1.27; O -1.85 -1.02 0.27; C -1.62 -1.86 1.21; H -2.44 -2.51 1.54; O -0.50 -1.93 1.75; H 0.99 -1.41 1.84"}], "lowest_complexes_found": [{"what": "the reactants' complex", "enthalpy_over_the_free_reactants_at_298_K_kJ_mol": {"ωB97M-V": -97.9, "PW6B95-D3(BJ)": -90.7, "PBE0-D3(BJ)": -90.9, "r²SCAN-D4": -97.4, "range": "7.2 kJ/mol, 8% of their mean size", "signs": "agree"}, "entropy_at_298_K_J_mol_K": -160.7, "parting": ["Nb–F 1.94 Å, order 0.71", "H–O 1.00 Å, order 0.89"], "forming": ["Nb–O 2.23 Å, order 0.33", "H–F 1.64 Å, order 0.09"], "charge_on_the_first_reactants_atoms_e": -0.18}]}], "rates": {"°C": [100, 200, 300, 400], "log10_rate_constant_cm3_per_molecule_and_s": {"ωB97M-V": [-14.8, -14.7, -14.7, -14.6], "PW6B95-D3(BJ)": [-15.4, -15.2, -15.0, -14.9], "PBE0-D3(BJ)": [-16.0, -15.7, -15.4, -15.2], "r²SCAN-D4": [-14.5, -14.5, -14.5, -14.4], "CCSD(T)": [-14.0, -14.1, -14.2, -14.1], "range": [2.0, 1.6, 1.2, 1.1]}, "ωB97M-V_log10_chance_per_collision": [-5.4, -5.4, -5.3, -5.2], "ωB97M-V_limited_at_300_°C_by": "a saddle", "ωB97M-V_tunnelling_factor_at_the_highest_saddle": [1.0, 1.0, 1.0, 1.0]}, "doubts": ["Some of these results are doubtful; see the notes after them."], "notes_on_the_results": {"doubts": ["Its highest saddle lies below the free reactants in electronic energy, where transition-state theory overstates the rate. No barrier was sought on the way into the complex before it."]}, "run_times": ["search over shapes, conformers and spins, with the learned potential OrbMol-v2, 4 runs (2 to 9 atoms): 12 to 36 s each on 4 vCPUs (AMD EPYC).", "ωB97X-D3(BJ) relaxations and vibrations, and single points in four functionals, in PySCF, 2 runs (6 to 9 atoms): 133 to 383 s each on 8 vCPUs (AMD EPYC).", "ωB97X-D3(BJ) relaxations and vibrations, and single points in four functionals, in PySCF, 2 runs (2 to 5 atoms): 10 to 63 s each on 4 vCPUs (AMD EPYC).", "search for a reaction's path, with the learned potential OrbMol-v2, 2 runs (11 atoms): 289 to 383 s each on 16 vCPUs (AMD EPYC).", "ωB97X-D3(BJ) saddle search and vibrations, and single points in four functionals, in PySCF (11 atoms): 2,397 s on 8 vCPUs (AMD EPYC).", "ωB97X-D3(BJ) relaxation of a complex, its vibrations, and single points in four functionals, in PySCF (11 atoms): 944 s on 8 vCPUs (AMD EPYC).", "CCSD(T) in a triple-zeta basis, and MP2 in that and a quadruple-zeta one, in PySCF (11 atoms): 2,575 s on 32 vCPUs (AMD EPYC).", "CCSD(T) in a triple-zeta basis, and MP2 in that and a quadruple-zeta one, in PySCF (6 atoms): 463 s on 8 vCPUs (AMD EPYC).", "CCSD(T) in a triple-zeta basis, and MP2 in that and a quadruple-zeta one, in PySCF, 2 runs (2 to 5 atoms): 4 to 26 s each on 4 vCPUs (AMD EPYC).", "CCSD(T) in a triple-zeta basis, and MP2 in that and a quadruple-zeta one, in PySCF (9 atoms): 1,605 s on 16 vCPUs (AMD EPYC)."]}